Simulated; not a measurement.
{"formula": "Ra3Tc2O7", "space_group": "I4/mmm", "property": "a calculation that gave no result", "of": {"calculation": "magnetocrystalline anisotropy", "settings": {"functional": "r2SCAN", "self-consistent": false}}, "method": {"name": "magnetocrystalline anisotropy, for the crystal as relaxed in r²SCAN", "program": "dft"}, "notes": ["The remaining notes are on the crystal's structure and ground state.", "Nearly all the compounds of Ra from which the hull is built are copies of like elements' compounds, so a missing competing phase is likelier than usual.", "r²SCAN can choose the wrong magnetic order, or give one to a crystal that really has none."], "caution": "The crystal's structure or ground state is in some doubt; see the notes after the results.", "structure": {"cell": {"a": 4.083, "c": 22.07}, "sites": [["Ra", "2a", 0, 0, 0], ["Ra", "4e", 0, 0, 0.1838], ["Tc", "4e", 0, 0, 0.4061], ["O", "2b", 0, 0, 0.5], ["O", "4e", 0, 0, 0.315], ["O", "8g", 0, 0.5, 0.0946]], "relaxed_in": "r²SCAN", "starting_structure": "a guess, made by putting other elements into another crystal's structure, with its cell estimated from like compounds, by learned potentials and a fit to DFT's volumes"}, "ground_state": {"method": "r²SCAN", "program": "dft", "energy_above_hull_meV_per_atom": 7, "magnetic_order": "antiferromagnetic"}, "notes_on_the_results": {"notes": ["The anisotropy is not settled, since the spins' response to spin–orbit coupling could not be solved in second variation. Self-consistent runs, which don't need that response, weren't made.", "The remaining notes are on the crystal's structure and ground state.", "Without a U, the gap in r²SCAN of a compound with moments on an open d shell can be several times too narrow."]}, "run_times": {"this_calculation": ["r²SCAN single point with force-theorem magnetic anisotropy, stopped by an error (24 atoms, 32 k-points, spin-polarised): 65 s on 16 vCPUs (Intel Xeon).", "r²SCAN single point (24 atoms, 32 k-points, spin-polarised): 59 s on 4 vCPUs (Intel Xeon).", "pymatgen, Ewald sums of magnetic dipoles: 1 s on 4 vCPUs (AMD EPYC).", "Together these used 21 vCPU-minutes."]}}